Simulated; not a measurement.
{"subject": "Diffusion of S in place of Al, with one Al vacancy, along the Σ3 (111)[1-10] symmetric tilt boundary of RhAl (CsCl type)", "series": ["Vacancies, alone or with a guest, diffusing along the Σ3 (111)[1-10] symmetric tilt boundary of RhAl (CsCl type), in which the moving element changes", "Diffusion of S in place of Al, with one Al vacancy, along grain boundaries of RhAl (CsCl type), in which the boundary changes"], "method": "Plane-wave PAW r²SCAN, at a cutoff of 450 eV, with no spin–orbit coupling, zero-point energy, tunnelling or entropy. The periodic cell has 112 sites and one defect, 8.4 Å from its images. Its size is fixed, as are the atoms at its second boundary, 12.4 Å away. The perfect crystal's cell has 128 sites, and meshes that are about as dense. A learned potential proposed the defect's forms and the hops between them, some of several atoms at once, within about 4.5 Å of the boundary. An optimiser of ours then relaxed on r²SCAN's forces the forms that might be lowest, and the forms and saddles of the lowest routes, aiming at 0.03 eV/Å, on 6 k-points and with a Gaussian smearing of 0.25 eV. Those runs had no spin. Hops in which atoms pass from site to site in a ring round the cell, or that take an antisite about half its width from the rest of the defect, were left out. Each relaxed hop was traced from end to end, in steps that move no atom by more than about 1 Å, so a short one may have no points but its ends and its top. No frequencies were calculated. Each energy is a single point on 39 k-points, with a search for lower electronic states, extrapolated from a smearing of 0.15 eV. There the program solves a few k-points and interpolates to the rest, and the search's trials take a coarser mesh. The other methods are such single points on r²SCAN's deciding structures, on 39 k-points, scaled to their own volume of RhAl: PBEsol (360 eV, lengths × 0.9977) and RPBE (360 eV, lengths × 1.0142). Lengths, charges and moments are r²SCAN's. A route is a chain of hops that carries S on without end, at least partly along the named direction, and its migration barrier is its highest point over that defect's lowest form. A guest and its vacancy or extra atom travel together, within about half the cell's width, so routes on which they part are left out. Of the host's atoms only Al was sent from site to site, so forms and routes with antisites weren't sought, though any that turned up count. They could raise or lower the barrier. Each migration barrier counts from the lowest state in its own cell, so where the boundary binds the mover it can have a higher one than the crystal and still carry more.", "known_errors": "In random cases without a gap, a second search, twice as hard and on another potential, changed the easiest direction's value by 0.03 eV on average (2% of the mean value), and by over 0.1 eV in 4 of 32, and the other direction's by 0.02 eV on average (1% of the mean value), and by over 0.1 eV in 3 of 32. In tests, mostly of metals' grain boundaries, a new search in a cell of about twice the area changed the easiest direction's value by 0.15 eV on average (8% of the mean value), and by over 0.1 eV in 7 of 12, and the other direction's by 0.13 eV on average (6% of the mean value), and by over 0.1 eV in 3 of 11. One ordered boundary or interface at 0 K isn't a real one, which is more disordered and has many routes. ", "lab_check": "Too few measurements could be compared to pass or fail our migration barriers in conducting compounds. The mean error of r²SCAN was 1.56 eV for 3 loosely measured activation energies of guests in films of TiN (205% of their size, with all of ours too high). Such measurements disagree widely, and a film may have open gaps between its grains.", "clean_boundary": {"method": "r²SCAN", "crystal": "CsCl type", "sigma": 3, "disorientation_deg": 60.0, "energy_J_m2": 1.667, "excess_volume_A": 0.4, "work_of_separation_J_m2": 3.26, "roomiest_hole_radius_A": 2.08, "roomiest_hole_radius_in_the_bulk_A": 1.67, "repeat_in_coincidence_cells": 1, "found_by": "A search of 989 trials on interatomic potentials, ranked by the learned PET-MAD, varied the grains' slide, the boundary's number of atoms and its repeat, at the crystal's composition. r²SCAN relaxed the lowest candidates, and this is the lowest of those that ended soundly, or the simplest that ties with it."}, "in_the_perfect_crystal": [{"defect": "S in place of Al, with one Al vacancy", "searched": {"PET-MAD": {"starts": 20, "forms": 4, "paths": 5}, "r²SCAN": {"forms": 2, "paths": 2}}, "forms": [{"form": "A", "S": {"neighbours_A": {"Rh": [2.31, 2.31, 2.31, 2.31]}, "next_atom_beyond_those_A": 2.97, "Voronoi_volume_A3": 14.2, "from_the_nearest_Al_site_A": 0.54, "Bader_charge_e": -0.4}, "emptiest_Al_site_before_it_was_emptied": {"neighbours_A": {"Rh": [2.58, 2.58, 2.58, 2.58, 2.58, 2.58, 2.58, 2.58], "Al": [2.98, 2.98, 2.98, 2.98, 2.98, 2.98]}, "next_atom_beyond_those_A": 4.21, "Voronoi_volume_A3": 13.2}, "nearest_atom_to_that_site_now_A": 2.44, "S_to_that_A": 2.44, "over_the_lowest_form_eV": {"r²SCAN": 0.0}}, {"form": "B", "S": {"neighbours_A": {"Rh": [2.33, 2.33, 2.41, 2.41]}, "next_atom_beyond_those_A": 2.65, "Voronoi_volume_A3": 13.3, "from_the_nearest_Al_site_A": 0.41, "Bader_charge_e": -0.52}, "emptiest_Al_site_before_it_was_emptied": {"neighbours_A": {"Rh": [2.58, 2.58, 2.58, 2.58, 2.58, 2.58, 2.58, 2.58], "Al": [2.98, 2.98, 2.98, 2.98, 2.98, 2.98]}, "next_atom_beyond_those_A": 4.21, "Voronoi_volume_A3": 13.2}, "nearest_atom_to_that_site_now_A": 2.59, "S_to_that_A": 3.88, "over_the_lowest_form_eV": {"r²SCAN": 0.57}}], "main_hops": [{"hop": 1, "between_forms": ["A", "A"], "atoms_that_move_A": [["S", 1.9]], "S_at_the_top": {"neighbours_A": {"Rh": [2.23, 2.23, 2.23, 2.23]}, "next_atom_beyond_those_A": 3.32, "Voronoi_volume_A3": 16.5, "Bader_charge_e": -0.45}, "top_over_its_two_ends_eV": {"r²SCAN": [0.68, 0.68]}, "top_over_the_lowest_form_eV": {"r²SCAN": 0.68}}, {"hop": 2, "between_forms": ["A", "B"], "atoms_that_move_A": [["Al", 2.88]], "Al_at_the_top": {"neighbours_A": {"Rh": [2.32, 2.33, 2.35, 2.35], "S": [2.46]}, "next_atom_beyond_those_A": 3.24, "Voronoi_volume_A3": 16.6, "Bader_charge_e": 2.1}, "top_over_its_two_ends_eV": {"r²SCAN": [2.12, 1.55]}, "top_over_the_lowest_form_eV": {"r²SCAN": 2.12}}], "lowest_route_in_any_direction": {"hops_in_a_repeat": 5, "repeat_A": 2.98, "highest_hop": 2, "migration_barrier_eV": {"r²SCAN": 2.12, "PBEsol": 2.12, "RPBE": 1.87}}}], "at_the_boundary": [{"defect": "S in place of Al, with one Al vacancy", "searched": {"PET-MAD": {"starts": 52, "forms": 32, "paths": 628}, "r²SCAN": {"forms": 9, "paths": 10, "further_tops_looked_at": 10}}, "forms": [{"form": "A", "S": {"height_A": 1.16, "neighbours_A": {"Al": [2.28, 2.55], "Rh": [2.31, 2.31, 2.31, 2.44]}, "next_atom_beyond_those_A": 3.07, "Voronoi_volume_A3": 13.1, "from_the_nearest_Al_site_A": 0.56}, "emptiest_Al_site_before_it_was_emptied": {"height_A": 1.22, "neighbours_A": {"Al": [2.45, 2.85, 2.85, 2.85], "Rh": [2.46, 2.53, 2.53, 2.53, 2.72, 2.72, 2.72]}, "next_atom_beyond_those_A": 3.99, "Voronoi_volume_A3": 13.6}, "nearest_atom_to_that_site_now_A": 1.72, "S_to_that_A": 3.75, "over_the_lowest_form_eV": {"r²SCAN": 0.0}}, {"form": "B", "S": {"height_A": 1.26, "neighbours_A": {"Rh": [2.27, 2.27, 2.27, 2.45], "Al": [2.29]}, "next_atom_beyond_those_A": 3.31, "Voronoi_volume_A3": 15.1, "from_the_nearest_Al_site_A": 0.86}, "emptiest_Al_site_before_it_was_emptied": {"height_A": 2.71, "neighbours_A": {"Rh": [2.55, 2.55, 2.55, 2.62, 2.62, 2.62, 2.65, 2.71], "Al": [2.85, 2.85, 2.85, 3.01, 3.01, 3.01]}, "next_atom_beyond_those_A": 4.21, "Voronoi_volume_A3": 13.3}, "nearest_atom_to_that_site_now_A": 2.14, "S_to_that_A": 2.14, "over_the_lowest_form_eV": {"r²SCAN": 0.05}}, {"form": "C", "S": {"height_A": 0.19, "neighbours_A": {"Al": [2.14], "Rh": [2.22, 2.28, 2.31, 2.33]}, "next_atom_beyond_those_A": 3.23, "Voronoi_volume_A3": 13.9, "from_the_nearest_Al_site_A": 1.65}, "emptiest_Al_site_before_it_was_emptied": {"height_A": 1.22, "neighbours_A": {"Al": [2.45, 2.85, 2.85, 2.85], "Rh": [2.46, 2.53, 2.53, 2.53, 2.72, 2.72, 2.72]}, "next_atom_beyond_those_A": 3.99, "Voronoi_volume_A3": 13.6}, "nearest_atom_to_that_site_now_A": 1.65, "S_to_that_A": 1.65, "host_atoms_well_off_their_sites": 1, "over_the_lowest_form_eV": {"r²SCAN": 0.63}}, {"form": "D", "S": {"height_A": 1.22, "neighbours_A": {"Al": [2.29, 2.93, 2.93, 2.96], "Rh": [2.34, 2.35, 2.35, 2.41, 2.84, 2.85, 2.88]}, "next_atom_beyond_those_A": 3.93, "Voronoi_volume_A3": 12.8, "from_the_nearest_Al_site_A": 0.02}, "emptiest_Al_site_before_it_was_emptied": {"height_A": 2.71, "neighbours_A": {"Rh": [2.55, 2.55, 2.55, 2.62, 2.62, 2.62, 2.65, 2.71], "Al": [2.85, 2.85, 2.85, 3.01, 3.01, 3.01]}, "next_atom_beyond_those_A": 4.21, "Voronoi_volume_A3": 13.3}, "nearest_atom_to_that_site_now_A": 2.62, "S_to_that_A": 5.06, "over_the_lowest_form_eV": {"r²SCAN": 1.12}}], "main_hops": [{"hop": 1, "between_forms": ["D", "C"], "atoms_that_move_A": [["Al", 2.51], ["S", 1.63], ["Al", 1.02]], "S_at_the_top": {"height_A": 1.13, "neighbours_A": {"Rh": [2.25, 2.39, 2.4, 2.54, 2.58, 2.6], "Al": [2.28]}, "next_atom_beyond_those_A": 2.88, "Voronoi_volume_A3": 12.6}, "top_over_its_two_ends_eV": {"r²SCAN": [0.35, 0.84]}, "top_over_the_lowest_form_eV": {"r²SCAN": 1.47}}], "lowest_route_along_[1-10]": {"hops_in_a_repeat": 10, "repeat_A": {"[1-10]": 2.11, "[11-2]": 3.65}, "highest_hop": 1, "migration_barrier_eV": {"r²SCAN": 1.47, "PBEsol": 1.46, "RPBE": 1.33}}, "lowest_route_along_[11-2]": {"hops_in_a_repeat": 10, "repeat_A": {"[1-10]": 2.11, "[11-2]": 3.65}, "highest_hop": 1, "migration_barrier_eV": {"r²SCAN": 1.47, "PBEsol": 1.46, "RPBE": 1.33}}}], "result": {"in the perfect crystal": {"migration_barrier_eV": {"r²SCAN": 2.12, "PBEsol": 2.12, "RPBE": 1.87}}, "along [1-10]": {"migration_barrier_eV": {"r²SCAN": 1.47, "PBEsol": 1.46, "RPBE": 1.33}}, "along [11-2]": {"migration_barrier_eV": {"r²SCAN": 1.47, "PBEsol": 1.46, "RPBE": 1.33}}, "segregation_energy_eV_negative_if_bound": {"r²SCAN": -1.97, "PBEsol": -2.02, "RPBE": -1.72}, "easiest_top_over_the_lowest_state_in_the_perfect_crystal_eV": {"r²SCAN": -0.5, "PBEsol": -0.56, "RPBE": -0.39}, "easiest_direction_less_the_perfect_crystal_eV": {"r²SCAN": -0.64, "PBEsol": -0.66, "RPBE": -0.54}, "agreement": "The methods agree on the sign. In r²SCAN, PBEsol and RPBE the migration barrier is lower along the boundary. They span 0.12 eV, or 18% of the largest.", "with_the_segregation_energy_counted": {"about": "That difference plus the segregation energy is the change in the activation energy of the flux that this defect carries, while it's dilute and in equilibrium with the perfect crystal. A strongly bound one soon fills its sites, and then gains less. Another defect may carry more.", "easiest_direction_less_the_perfect_crystal_eV": {"r²SCAN": -2.61, "PBEsol": -2.68, "RPBE": -2.27}, "agreement": "The methods agree on the sign. In r²SCAN, PBEsol and RPBE that flux has a lower activation energy along the boundary. They span 0.41 eV, or 15% of the largest."}, "log10_rates": {"about": "The common logarithm of (kT/h) exp(−E/kT), per second, with that migration barrier as E. The prefactor is assumed, and entropies and correlation are left out, so it may be off by a few powers of ten. It's for a defect that is already there.", "at_100_C": {"easiest direction": {"r²SCAN": -7.0, "PBEsol": -6.8, "RPBE": -5.1, "spread": 1.9}, "perfect crystal": {"r²SCAN": -15.7, "PBEsol": -15.7, "RPBE": -12.4, "spread": 3.3}}, "at_400_C": {"easiest direction": {"r²SCAN": 2.1, "PBEsol": 2.2, "RPBE": 3.2, "spread": 1.1}, "perfect crystal": {"r²SCAN": -2.7, "PBEsol": -2.7, "RPBE": -0.9, "spread": 1.8}}}}, "structures": {"of": "S in place of Al, with one Al vacancy, at the boundary, relaxed in r²SCAN", "cell_A": [[8.4246, 0.0, 0.0], [4.2123, 7.2959, 0.0], [0.0, 0.0, 24.8671]], "boundary_at_z_A": 12.43, "symbols": "Rh Rh Rh Rh Rh Rh Rh Rh Rh Rh Rh Rh Al Al Al Al Al Al Al Al Rh Rh Rh Rh Rh Rh Rh Rh Rh Rh Rh Rh Rh Rh Rh Rh Rh Rh Rh Rh Rh Rh Rh Rh Rh Rh Rh Rh Rh Rh Rh Rh Rh Rh Rh Rh Rh Rh Rh Rh Rh Rh Rh Rh Al Al Al Al Al Al Al Al Al Al Al Al Al Al Al Al Al Al Al Al Al Al Al Al Al Al Al Al Al Al Al Al Al Al Al Al Al Al Al Al Al Al Al Al Al Al S", "lowest_form_A": [[2.11, 1.22, 0.0], [4.21, 2.43, 1.93], [4.21, 2.43, 22.93], [4.21, 4.86, 0.0], [6.32, 6.08, 1.93], [6.32, 6.08, 22.93], [6.32, 1.22, 0.0], [8.43, 2.43, 1.93], [8.43, 2.43, 22.93], [8.43, 4.86, 0.0], [10.53, 6.08, 1.93], [10.53, 6.08, 22.93], [0.0, 0.0, 1.22], [0.0, 0.0, 23.64], [2.11, 3.65, 1.22], [2.11, 3.65, 23.64], [4.21, 0.0, 1.22], [4.21, 0.0, 23.64], [6.32, 3.65, 1.22], [6.32, 3.65, 23.64], [-0.01, -0.0, 3.7], [2.09, 1.21, 5.4], [4.2, 2.42, 7.11], [-0.01, 0.0, 8.9], [2.11, 1.26, 10.64], [4.34, 2.37, 12.46], [2.13, 1.26, 14.25], [0.04, 0.0, 16.02], [4.23, 2.44, 17.75], [2.12, 1.22, 19.47], [0.01, 0.0, 21.17], [2.1, 3.64, 3.7], [4.2, 4.86, 5.39], [6.29, 6.08, 7.13], [2.09, 3.64, 8.81], [4.22, 4.89, 10.57], [6.48, 6.0, 12.48], [4.2, 4.88, 14.26], [2.14, 3.65, 16.01], [6.34, 6.09, 17.75], [4.22, 4.87, 19.47], [2.12, 3.65, 21.17], [4.2, -0.0, 3.69], [6.31, 1.21, 5.38], [8.4, 2.41, 7.12], [4.2, -0.0, 8.78], [6.35, 1.22, 10.5], [8.3, 2.54, 12.47], [6.37, 1.2, 14.36], [4.23, 0.01, 16.09], [8.45, 2.43, 17.75], [6.34, 1.22, 19.48], [4.22, 0.0, 21.17], [6.31, 3.65, 3.69], [8.41, 4.86, 5.4], [10.52, 6.08, 7.1], [6.28, 3.63, 8.8], [8.43, 4.86, 10.57], [10.39, 6.13, 12.47], [8.49, 4.85, 14.32], [6.34, 3.65, 16.09], [10.56, 6.08, 17.75], [8.44, 4.86, 19.47], [6.33, 3.65, 21.17], [2.1, 1.22, 2.73], [4.2, 2.43, 4.51], [-0.01, -0.01, 6.28], [2.09, 1.22, 8.05], [4.12, 2.45, 9.82], [0.12, 0.05, 13.44], [4.22, 2.46, 15.08], [2.13, 1.23, 16.84], [0.02, 0.0, 18.59], [4.22, 2.44, 20.36], [2.11, 1.22, 22.14], [4.21, 4.86, 2.73], [6.3, 6.08, 4.51], [2.09, 3.64, 6.29], [4.19, 4.86, 8.01], [6.34, 6.1, 9.81], [2.13, 3.6, 12.93], [6.34, 6.08, 15.09], [4.23, 4.87, 16.84], [2.13, 3.65, 18.57], [6.33, 6.08, 20.36], [4.22, 4.86, 22.14], [6.32, 1.22, 2.72], [8.42, 2.43, 4.51], [4.19, -0.0, 6.24], [6.3, 1.21, 7.98], [8.48, 2.48, 9.8], [4.18, 0.01, 11.22], [4.23, 0.01, 13.66], [8.48, 2.45, 15.09], [6.35, 1.22, 16.87], [4.23, 0.0, 18.62], [8.44, 2.43, 20.36], [6.32, 1.22, 22.14], [8.42, 4.86, 2.73], [10.52, 6.08, 4.5], [6.3, 3.64, 6.25], [8.4, 4.84, 8.01], [10.44, 5.98, 9.7], [6.31, 3.65, 11.23], [6.33, 3.66, 13.66], [10.56, 6.06, 15.09], [8.46, 4.86, 16.85], [6.33, 3.65, 18.62], [10.54, 6.08, 20.36], [8.43, 4.86, 22.14], [-0.49, -0.26, 11.27]], "top_of_the_easiest_route_A": [[2.11, 1.22, 0.0], [4.21, 2.43, 1.93], [4.21, 2.43, 22.93], [4.21, 4.86, 0.0], [6.32, 6.08, 1.93], [6.32, 6.08, 22.93], [6.32, 1.22, 0.0], [8.43, 2.43, 1.93], [8.43, 2.43, 22.93], [8.43, 4.86, 0.0], [10.53, 6.08, 1.93], [10.53, 6.08, 22.93], [0.0, 0.0, 1.22], [0.0, 0.0, 23.64], [2.11, 3.65, 1.22], [2.11, 3.65, 23.64], [4.21, 0.0, 1.22], [4.21, 0.0, 23.64], [6.32, 3.65, 1.22], [6.32, 3.65, 23.64], [0.0, -0.02, 3.68], [2.1, 1.18, 5.37], [4.21, 2.39, 7.06], [-0.0, -0.07, 8.78], [1.81, 1.1, 10.61], [4.21, 2.59, 12.61], [2.12, 1.25, 14.33], [0.0, 0.05, 16.08], [4.21, 2.46, 17.78], [2.11, 1.24, 19.5], [0.0, 0.01, 21.18], [2.11, 3.63, 3.68], [4.21, 4.84, 5.36], [6.31, 6.04, 7.08], [2.11, 3.61, 8.77], [4.21, 4.89, 10.52], [6.29, 5.98, 12.48], [4.21, 4.94, 14.4], [2.1, 3.69, 16.11], [6.32, 6.12, 17.77], [4.21, 4.89, 19.5], [2.11, 3.66, 21.18], [4.21, -0.02, 3.68], [6.33, 1.18, 5.37], [8.42, 2.38, 7.08], [4.21, -0.08, 8.72], [6.61, 1.1, 10.6], [8.42, 2.62, 12.52], [6.31, 1.25, 14.33], [4.21, 0.04, 16.04], [8.43, 2.47, 17.78], [6.32, 1.24, 19.5], [4.21, 0.01, 21.18], [6.32, 3.63, 3.68], [8.43, 4.84, 5.38], [10.54, 6.04, 7.08], [6.32, 3.61, 8.77], [8.43, 4.88, 10.6], [10.56, 5.99, 12.49], [8.43, 4.94, 14.34], [6.32, 3.69, 16.11], [10.53, 6.12, 17.77], [8.43, 4.89, 19.49], [6.32, 3.66, 21.18], [2.11, 1.21, 2.72], [4.21, 2.41, 4.51], [0.0, -0.04, 6.25], [2.13, 1.19, 8.02], [0.0, 0.11, 13.55], [4.21, 2.47, 15.16], [2.11, 1.25, 16.88], [0.0, 0.03, 18.63], [4.21, 2.45, 20.38], [2.11, 1.22, 22.15], [4.21, 4.86, 2.72], [6.32, 6.06, 4.49], [2.11, 3.61, 6.24], [4.21, 4.79, 7.97], [6.41, 6.02, 9.71], [2.18, 3.54, 11.19], [2.09, 3.7, 13.65], [6.32, 6.14, 15.12], [4.21, 4.91, 16.91], [2.1, 3.68, 18.64], [6.32, 6.1, 20.38], [4.21, 4.87, 22.15], [6.32, 1.21, 2.72], [8.42, 2.41, 4.49], [4.21, -0.02, 6.22], [6.29, 1.19, 8.02], [8.42, 2.54, 9.68], [4.21, 1.0, 10.83], [4.21, -0.0, 13.37], [8.43, 2.48, 15.13], [6.32, 1.25, 16.88], [4.21, 0.03, 18.61], [8.43, 2.45, 20.38], [6.32, 1.22, 22.15], [8.42, 4.86, 2.72], [10.53, 6.06, 4.49], [6.31, 3.61, 6.24], [8.42, 4.8, 8.0], [10.44, 6.02, 9.71], [6.25, 3.54, 11.19], [6.34, 3.7, 13.66], [10.52, 6.14, 15.12], [8.43, 4.91, 16.89], [6.32, 3.68, 18.64], [10.53, 6.1, 20.38], [8.43, 4.87, 22.15], [-0.01, -0.3, 11.31]]}, "run_times": ["search for forms and paths on the learned potential PET-MAD (111 atoms): 1,176 s on 16 vCPUs (Intel Xeon).", "r²SCAN relaxations of forms, paths and saddles in the DFT code, 32 runs (111 to 127 atoms): 62 to 2,108 s each on 8 vCPUs (AMD EPYC, Intel Xeon).", "search for forms and paths on the learned potential PET-MAD, 16 runs (111 to 127 atoms): 4 to 1,317 s each on 8 vCPUs (AMD EPYC, Intel Xeon).", "r²SCAN single point, with a search for lower electronic states, in the DFT code, 6 runs (111 to 112 atoms): 665 to 861 s each on 8 vCPUs (AMD EPYC 9755, Intel Xeon).", "PBEsol stresses of the perfect crystal, for its lattice, in the DFT code (2 atoms): 10 s on 16 vCPUs (AMD EPYC).", "PBEsol single point, with a search for lower electronic states, in the DFT code, 4 runs (111 to 112 atoms): 336 to 458 s each on 8 vCPUs (AMD EPYC 9755, Intel Xeon).", "RPBE stresses of the perfect crystal, for its lattice, in the DFT code (2 atoms): 8 s on 16 vCPUs (AMD EPYC).", "RPBE single point, with a search for lower electronic states, in the DFT code, 4 runs (111 to 112 atoms): 334 to 538 s each on 8 vCPUs (AMD EPYC, AMD EPYC 9755, Intel Xeon).", "r²SCAN single point, with a search for lower electronic states, in the DFT code, 4 runs (127 atoms): 32 to 43 s each on one H100.", "PBEsol single point, with a search for lower electronic states, in the DFT code, 2 runs (127 atoms): 20 to 24 s each on one H100.", "RPBE single point, with a search for lower electronic states, in the DFT code, 2 runs (127 atoms): 19 s each on one H100.", "r²SCAN single point, with a search for lower electronic states, in the DFT code (128 atoms): 207 s on 16 vCPUs (AMD EPYC).", "PBEsol single point, with a search for lower electronic states, in the DFT code (128 atoms): 87 s on 16 vCPUs (AMD EPYC).", "RPBE single point, with a search for lower electronic states, in the DFT code (128 atoms): 80 s on 16 vCPUs (AMD EPYC)."]}